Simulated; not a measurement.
{"formula": "Y4MnSe7", "space_group": "Cm", "property": "surface energy and band edges", "of": {"face": "(2 0 1)", "terminations": ["half a plane of MnSe, with Se at 0.83 Å and Y at 0.96 Å beneath it as cut", "half a plane of MnSe, with Se at 0.85 Å and Se at 1.29 Å beneath it as cut"]}, "method": {"name": "r²SCAN+rVV10 on a slab", "program": "dft"}, "notes": ["The cut leaves half of one plane on each side, and a face that ends in a whole plane can have very different values.", "The cut breaks 9.2 Y–Se (2.83 to 3.27 Å) and 5.0 Mn–Se (2.63 to 2.74 Å) bonds per nm², for the two new faces together.", "The slab's two sides differ, so its energy and stress are their means, and any pair of numbers is in the order of the terminations.", "The slab is bare and stoichiometric. A learned potential (PET-OMat) chose its cut and starting positions, from which r²SCAN+rVV10 relaxed it, with its middle held.", "The remaining notes are on the crystal's structure and ground state.", "Without a U, the gap in r²SCAN+rVV10 of a compound with moments on an open d shell can be several times too narrow.", "r²SCAN+rVV10 can choose the wrong magnetic order, or give one to a crystal that really has none."], "values": {"mean_surface_energy_J_per_m2": null, "ionisation_energy_eV": null, "electron_affinity_eV": null}, "structure": {"cell": {"a": 13.043, "b": 3.947, "c": 11.974, "beta": 105.32}, "sites": [["Y", "2a", 0, 0, 0], ["Y", "2a", 0.121, 0, 0.4387], ["Y", "2a", 0.307, 0, 0.2], ["Y", "2a", 0.6928, 0, 0.794], ["Mn", "2a", 0.8901, 0, 0.5827], ["Se", "2a", 0.0354, 0, 0.7819], ["Se", "2a", 0.2757, 0, 0.6528], ["Se", "2a", 0.3383, 0, 0.9529], ["Se", "2a", 0.5096, 0, 0.5215], ["Se", "2a", 0.6612, 0, 0.0563], ["Se", "2a", 0.7516, 0, 0.3659], ["Se", "2a", 0.967, 0, 0.2224]], "relaxed_in": "r²SCAN+rVV10", "starting_structure": "a guess, made by putting other elements into another crystal's structure, and relaxing or resizing it with learned potentials", "slab": {"atoms": 120, "thickness_A": 25.0, "surface_cell": {"a": 7.89, "b": 15.2, "gamma": 97.5}}}, "ground_state": {"method": "r²SCAN+rVV10", "program": "dft", "energy_above_hull_meV_per_atom": 22, "magnetic_order": "antiferromagnetic"}, "notes_on_the_results": {"notes": ["The slab, or the cell that it's set against, may not have kept the crystal's state of spins and orbitals, since the slab has under a quarter of that cell's gap. More than 3.5 Å below the face, neighbouring atoms move 0.5 Å against each other as the slab relaxes, so it may no longer be a piece of this crystal. So its figures are unreliable, and none is given as a value."], "on_the_method": {"known_error": "None applies, since it gives no value."}}, "run_times": {"this_property": ["The learned potential PET-OMat, first guess at the structure, which DFT may not use (24 atoms): 9 s on 4 vCPUs (AMD EPYC).", "The learned potential PET-OMat, screening and relaxations of candidate slabs, 4 runs (at most 96 atoms): from 92 s (1 face) to 7.1 min (13 faces) on 16 vCPUs, summing to 12 min.", "r²SCAN+rVV10 single point, 19 runs (spin-polarised): from 38 s (24 atoms, 56 k-points) to 47 min (48 atoms, 56 k-points, cell with vacuum) on 16 vCPUs, summing to 2.9 h.", "r²SCAN+rVV10 single point, 5 runs (spin-polarised, cell with vacuum): from 5.8 min (120 atoms, 21 k-points) to 25 min (120 atoms, 28 k-points) on 32 vCPUs, summing to 66 min.", "r²SCAN+rVV10 relaxation in a fixed cell, 3 runs (72 atoms, 6 k-points, spin-polarised, cell with vacuum): from 3.1 min (7 steps) to 7.9 min (11 steps) on 16 vCPUs (AMD EPYC), summing to 17 min.", "r²SCAN+rVV10 relaxation in a fixed cell, 3 runs (spin-polarised, cell with vacuum): from 3.8 min (72 atoms, 15 k-points, 5 steps) to 30 min (120 atoms, 15 k-points, 9 steps) on 32 vCPUs, summing to 40 min.", "r²SCAN+rVV10 single point with band energies, 3 runs (spin-polarised): from 16 s (24 atoms, 18 k-points, bands at 1 k-point) to 26 min (120 atoms, 8 k-points, bands at 11 k-points, cell with vacuum) on 16 vCPUs, summing to 27 min.", "HSE06 single point with band energies (24 atoms, 18 k-points, bands at 3 k-points, spin-polarised): 68 s on 32 vCPUs (AMD EPYC).", "PBEsol+U single point (24 atoms, 6 k-points, spin-polarised): 23 s on 4 vCPUs (AMD EPYC).", "HSE06 single point (24 atoms, 18 k-points, spin-polarised): 75 s on 32 vCPUs (AMD EPYC).", "HSE06 single point (72 atoms, 3 k-points, spin-polarised, cell with vacuum): 24 min on 16 vCPUs (Intel Xeon).", "Together these used 125 vCPU-hours.", "These runs were for 6 cuts of its faces together."]}}